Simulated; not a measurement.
{"formula": "TlGdP2S6", "space_group": "P2_1", "property": "band gap", "method": {"name": "HSE06, without phonons or spin–orbit coupling, but for the values that name the coupling", "program": "dft", "known_error": "In our tests on 56 compounds of Tl, Pb or Bi, HSE06 without spin–orbit coupling missed the measured gap by 0.5 eV on average, and was usually too wide."}, "notes": ["The least direct gap is taken within one spin.", "That is with the moments along c, and is only an estimate, since a magnet's band edges may be other states in the two methods.", "Coordinates of k are in the reciprocal axes of the conventional cell.", "The remaining notes are on the crystal's structure and ground state.", "r²SCAN+rVV10 can choose the wrong magnetic order, or give one to a crystal that really has none."], "caution": "The crystal's structure or ground state is in some doubt; see the notes after the results.", "structure": {"cell": {"a": 6.477, "b": 7.298, "c": 9.877, "beta": 91.76}, "sites": [["Tl", "2a", 0.1869, 0, -0.0042], ["Gd", "2a", 0.2878, 0.775, 0.4979], ["P", "2a", 0.1778, 0.2828, 0.3269], ["P", "2a", 0.3068, 0.5103, 0.2052], ["S", "2a", 0.0997, 0.7114, 0.2327], ["S", "2a", 0.0918, 0.6944, 0.7535], ["S", "2a", 0.1332, 0.401, 0.5122], ["S", "2a", 0.3409, 0.4237, 0.0178], ["S", "2a", 0.4082, 0.0899, 0.3316], ["S", "2a", 0.4366, 0.0803, 0.6768]], "relaxed_in": "r²SCAN+rVV10", "starting_structure": "a guess, made by putting other elements into another crystal's structure, and relaxing or resizing it with learned potentials"}, "values": {"band_gap_eV": 2.64, "gap_type": "indirect", "valence_top_at": "zone-boundary point k = (0.5, 0, −0.5)", "conduction_bottom_at": "Γ", "least_direct_gap_eV": 2.97, "least_direct_gap_at": "zone-boundary point k = (0.5, 0, −0.5)", "band_gap_with_spin_orbit_eV": 2.42}, "ground_state": {"method": "r²SCAN+rVV10", "program": "dft", "energy_above_hull_meV_per_atom": 0, "band_gap_eV": 2.04, "band_gap_with_spin_orbit_eV": 1.83, "magnetic_order": "ferromagnetic", "kind_of_order_is_decided_in_this_method": false}, "notes_on_the_results": {"notes": ["Both edges belong to the majority spin.", "The gap with spin–orbit coupling is HSE06's, less the 0.22 eV that the coupling takes from the gap in r²SCAN+rVV10 on this structure.", "The remaining notes are on the crystal's structure and ground state.", "The magnetic order is undecided, since the lowest states are too close to rank with confidence."]}, "run_times": {"this_property": ["HSE06 single point with band energies (20 atoms, 24 k-points, bands at 5 k-points, spin-polarised): 43 s on 16 vCPUs (AMD EPYC)."]}}